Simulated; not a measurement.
{"reaction": "Rh(EtCp)(chd) + AlCl3 → Rh(chd)Cl + Al(EtCp)Cl2", "what": "Exchange of ligands in the gas: EtCp on Rh changes places with Cl on the Al of AlCl3.", "abbreviations": {"EtCp": "ethylcyclopentadienyl, C7H9", "chd": "1,3-cyclohexadiene, C6H8"}, "about": "One reaction of two uncharged molecules in the gas. The first is a precursor for atomic layer or chemical vapour deposition, a fragment of one or the product of its earlier exchanges, and the other a co-reactant, etchant, by-product or radical that it may meet. Such reactions run where doses overlap, and are only analogues of those on a surface. The reaction was listed by rule, so the same pair may react faster in another way, and its molecules may never have been made. Each is taken as a monomer, though some, such as BH3 and many of Al's, dimerise. Formulas show which atoms are joined, and no multiple bonds.", "method": {"program": "PySCF 2.15.1, in Gaussian basis sets with density fitting. Elements beyond Kr have scalar-relativistic core potentials, and lighter ones no relativity.", "search": "The learned potential OrbMol-v2 searched each molecule's shapes, conformers and spins. It sought the path from random guesses with the bonds half made, and by drawing the free molecules together, and followed each saddle down on both sides. Isomers of one complex are taken to interconvert freely.", "structures": "The lowest few forms of each molecule and the lowest path's saddles were relaxed in ωB97X-D3(BJ), in def2-TZVP with def2-SVP on C and H. So were that path's intermediates, and the reactants' complex and the deepest one where the potential binds them by over 34 kJ/mol, in one whole spin. That functional also gave the harmonic vibrations (by finite differences), the dipoles, the Mayer bond orders and the Hirshfeld charges, whose free atoms are spherical, spin-restricted Hartree–Fock ones.", "energies": "Single points on those structures in def2-TZVPD, with no counterpoise correction. ωB97M-V is the main method, and each molecule has the spin that is lowest in it. Open shells are unrestricted, and so is a singlet saddle, pair's complex or molecule with a partly filled d shell, where ωB97X-D3(BJ) finds that lower. Those states were tested for stability only in that functional, from which the others start. The d⁰ molecules of Cr, Ru and Os were tested too, unless a doubt says otherwise, but are taken as open shells only where all four functionals prefer that by 8 kJ/mol or more, since exact exchange favours it. Other singlet molecules are restricted and untested. r²SCAN has no exact exchange, and usually puts barriers too low. Spin–orbit coupling is left out, but for the levels of free O, OH and halogen atoms, which are from separate first-order PBE0 runs in our DFT code.", "thermal_terms": "Ideal gases at 1 bar, of rigid rotors with unscaled harmonic vibrations, each in one conformer. The entropy of modes under about 100 cm⁻¹ is damped by Grimme's formula. All the methods share these terms.", "rates": "Transition-state theory from the free reactants over each saddle, with Eckart's tunnelling. That is in series with their meeting, as hard spheres 5 Å across, and with the products' parting, by detailed balance with such a meeting (or for a single product, with its falling apart at kT/h). They're forward rates, in the limit of high pressure, with any complex in a steady state. An error of 10 kJ/mol changes one eightfold at 300 °C. The shared entropies' error can be tenfold too, and isn't in the spread."}, "known_errors": ["Against measurements on small molecules, ωB97M-V missed three of our five marks. Its reaction enthalpies are off by 7 kJ/mol on average (8%) in 27 cases with no transition metal, which passed, and by 20 (24%) in 14 with one, which missed. Its 16 rates of abstraction are off threefold on average, which passed. Its 12 other rates are off twentyfold, and their changes between like cases by 106%, which missed. The worst are its only two of transition metals: Ti(NMe2)4 with NH3 is ten million times too slow, for no known reason, and Fe(CO)4 with H2, which changes spin, 20,000 times too fast. Its 20 activation energies are off by 7 kJ/mol (42%), which missed. In that order CCSD(T), which lacks that Ti case, is off by 6%, 16%, elevenfold, eightfold and 21%. Four more cases have no calculated rate. Nearly all the rates are of silanes and germanes, and none is of Mo, W, Ru, Rh or Ir, nor of an exchange between centres, a silylation, an addition to an oxo or a transfer of O.", "In 47 random cases with a rate, most of them small, a separate search from other random starts gave one over ten times higher in 1 (2%), by 300,000 times, and over ten times lower in 2.", "DFT refines only the potential's lowest saddle for a stage, unless that fails. "], "molecules": {"Rh(EtCp)(chd)": {"spin": "singlet", "reacting_bonds": ["Rh–C 2.21 Å, order 0.38; summed over that group's 5 donor atoms, 1.84"], "charges_e": ["Rh +0.33"], "dipole_D": 0.2, "symmetry_number": 1}, "AlCl3": {"spin": "singlet", "reacting_bonds": ["Al–Cl 2.07 Å, order 1.27"], "charges_e": ["Al +0.54"], "dipole_D": 0.0, "symmetry_number": 6}, "Rh(chd)Cl": {"spin": "singlet", "reacting_bonds": ["Rh–Cl 2.25 Å, order 0.84"], "charges_e": ["Rh +0.31"], "dipole_D": 5.75, "symmetry_number": 1}, "Al(EtCp)Cl2": {"spin": "singlet", "reacting_bonds": ["Al–C 2.18 Å, order 0.49; summed over that group's 5 donor atoms, 2.16"], "charges_e": ["Al +0.45"], "dipole_D": 4.37, "symmetry_number": 1}}, "reaction_enthalpy_at_298_K_kJ_mol": {"ωB97M-V": 138.6, "PW6B95-D3(BJ)": 124.6, "PBE0-D3(BJ)": 127.4, "r²SCAN-D4": 129.5, "range": "14.0 kJ/mol, 11% of their mean size", "signs": "agree"}, "of_which_zero_point_kJ_mol": -0.1, "reaction_entropy_at_298_K_J_mol_K": 28.1, "ωB97M-V_reaction_free_energy_at_1_bar_kJ_mol": {"100 °C": 128.4, "200 °C": 126.1, "300 °C": 123.7, "400 °C": 121.5}, "paths": [{"whole_spin": "singlet", "tries": 104, "path": "The lowest found. A lower one may exist.", "stages": [{"saddle_between": "the reactants' complex and an intermediate with both the old and the new bonds, by descents in DFT", "imaginary_mode_cm-1": "67i", "enthalpy_over_the_free_reactants_at_298_K_kJ_mol": {"ωB97M-V": -19.3, "PW6B95-D3(BJ)": -22.9, "PBE0-D3(BJ)": -24.6, "r²SCAN-D4": -25.9, "range": "6.6 kJ/mol, 28% of their mean size", "signs": "agree"}, "of_which_zero_point_kJ_mol": 0.8, "entropy_at_298_K_J_mol_K": -187.6, "parting": ["Rh–C 2.19 Å, order 0.41; summed over that group's 5 donor atoms, 1.21", "Al–Cl 2.16 Å, order 0.91"], "forming": ["Rh–Cl 2.81 Å, order 0.24", "Al–C 2.04 Å, order 0.69; summed over that group's 5 donor atoms, 0.76"], "charge_on_the_first_reactants_atoms_e": 0.37, "structure_Å": "Rh 0.00 0.00 0.00; C 2.71 3.42 1.03; H 3.72 3.85 1.07; H 2.49 3.15 -0.02; H 2.00 4.21 1.33; C 2.61 2.20 1.94; H 2.85 2.47 2.98; H 3.37 1.45 1.65; C 1.27 1.52 1.94; C 0.11 1.96 1.30; H 0.01 2.89 0.74; C -0.99 1.06 1.64; H -2.04 1.23 1.41; C -0.45 -0.01 2.34; H -1.01 -0.85 2.75; C 0.98 0.26 2.63; H 1.29 0.20 3.68; C -0.06 -1.24 -1.72; H 0.81 -1.84 -1.98; C -0.14 0.13 -2.09; H 0.63 0.62 -2.69; C -1.23 0.82 -1.45; H -1.22 1.92 -1.52; C -2.60 0.18 -1.39; H -3.06 0.22 -2.39; H -3.26 0.77 -0.73; C -2.48 -1.27 -0.88; H -2.96 -1.37 0.11; H -3.00 -1.98 -1.55; C -1.02 -1.66 -0.75; H -0.82 -2.61 -0.25; Al 2.20 -1.28 2.06; Cl 1.12 -3.10 2.27; Cl 2.66 -0.90 -0.01; Cl 3.96 -1.16 3.24"}, {"no_barrier": "On the potential the free products can fall together into an intermediate with both the old and the new bonds with no barrier. ωB97X-D3(BJ) single points at 24 places on that approach, from +5 to -186 kJ/mol over those molecules in their lowest spins, show none over 4 kJ/mol, though one between two of them wouldn't show, and that functional and basis tend to bind more than ωB97M-V does."}], "lowest_complexes_found": [{"what": "the reactants' complex", "enthalpy_over_the_free_reactants_at_298_K_kJ_mol": {"ωB97M-V": -84.8, "PW6B95-D3(BJ)": -86.9, "PBE0-D3(BJ)": -88.3, "r²SCAN-D4": -86.0, "range": "3.5 kJ/mol, 4% of their mean size", "signs": "agree"}, "entropy_at_298_K_J_mol_K": -175.3, "parting": ["Rh–C 2.23 Å, order 0.37; summed over that group's 5 donor atoms, 1.57", "Al–Cl 2.11 Å, order 1.15"], "forming": ["Rh–Cl 5.13 Å, order 0.00", "Al–C 2.17 Å, order 0.46; summed over that group's 5 donor atoms, 0.58"], "charge_on_the_first_reactants_atoms_e": 0.35}, {"what": "an intermediate with both the old and the new bonds", "enthalpy_over_the_free_reactants_at_298_K_kJ_mol": {"ωB97M-V": -42.8, "PW6B95-D3(BJ)": -44.4, "PBE0-D3(BJ)": -44.7, "r²SCAN-D4": -43.2, "range": "1.9 kJ/mol, 4% of their mean size", "signs": "agree"}, "entropy_at_298_K_J_mol_K": -184.7, "parting": ["Rh–C 2.40 Å, order 0.35; summed over that group's 5 donor atoms, 0.68", "Al–Cl 2.18 Å, order 0.81"], "forming": ["Rh–Cl 2.52 Å, order 0.41", "Al–C 2.00 Å, order 0.79; summed over that group's 5 donor atoms, 1.00"], "other_bonds_between_the_two": ["Rh–Cl 2.58 Å, order 0.38"], "charge_on_the_first_reactants_atoms_e": 0.21}]}], "rates": {"°C": [100, 200, 300, 400], "log10_rate_constant_cm3_per_molecule_and_s": {"ωB97M-V": [-27.6, -23.5, -20.8, -19.0], "PW6B95-D3(BJ)": [-25.7, -22.0, -19.6, -17.9], "PBE0-D3(BJ)": [-26.1, -22.3, -19.8, -18.1], "r²SCAN-D4": [-26.4, -22.5, -20.0, -18.3], "range": [1.9, 1.5, 1.2, 1.1]}, "ωB97M-V_log10_chance_per_collision": [-18.0, -13.9, -11.3, -9.5], "ωB97M-V_limited_at_300_°C_by": "the products' parting, so this is only a ceiling, and the need to line up can make the real rate far lower", "ωB97M-V_tunnelling_factor_at_the_highest_saddle": [1.0, 1.0, 1.0, 1.0]}, "doubts": ["Some of these results are doubtful; see the notes after them."], "notes_on_the_results": {"doubts": ["Its highest saddle lies below the free reactants in electronic energy, where transition-state theory overstates the rate. No barrier was sought on the way into the complex before it."]}, "run_times": ["search over shapes, conformers and spins, with the learned potential OrbMol-v2 (31 atoms): 333 s on 16 vCPUs (AMD EPYC).", "ωB97X-D3(BJ) relaxations and vibrations, and single points in four functionals, in PySCF (31 atoms): 4,658 s on 16 vCPUs (AMD EPYC).", "search over shapes, conformers and spins, with the learned potential OrbMol-v2, 3 runs (4 to 19 atoms): 13 to 74 s each on 4 vCPUs (AMD EPYC, Intel Xeon).", "ωB97X-D3(BJ) relaxations and vibrations, and single points in four functionals, in PySCF (4 atoms): 68 s on 4 vCPUs (AMD EPYC).", "ωB97X-D3(BJ) relaxations and vibrations, and single points in four functionals, in PySCF, 2 runs (16 to 19 atoms): 647 to 1,912 s each on 8 vCPUs (AMD EPYC).", "search for a reaction's path, with the learned potential OrbMol-v2 (35 atoms): 1,799 s on 16 vCPUs (AMD EPYC).", "ωB97X-D3(BJ) saddle search and vibrations, and single points in four functionals, in PySCF (35 atoms): 12,219 s on 32 vCPUs (AMD EPYC).", "ωB97X-D3(BJ) single points along a path, in PySCF (35 atoms): 2,497 s on 32 vCPUs (AMD EPYC).", "ωB97X-D3(BJ) relaxation of a complex, its vibrations, and single points in four functionals, in PySCF, 2 runs (35 atoms): 6,925 to 8,443 s each on 32 vCPUs (AMD EPYC, Intel Xeon)."]}